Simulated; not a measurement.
{"formula": "Sr10N5BrCl4", "space_group": "R-3m", "property": "orbital make-up of the electronic states", "method": {"name": "r²SCAN, with Löwdin's projections of the states", "program": "our DFT code", "known_error": "In our tests on 61 crystals, our DFT code and VASP agreed within 0.05 eV on a centre and 1 point on a share nine times in ten, but another choice of orbitals often changes a share by 10 to 60% of itself, and typically moves a centre by 0.1 eV, or by 0.3 for an early metal's d and 0.7 for a metal's p."}, "notes": ["Our DFT code projects the states on free atoms' orbitals, made orthogonal by Löwdin's method, and our own script averages over energy, so counts and shares are approximate.", "A shell's centre is the mean energy of the middle 80% of its filled states, over all its element's atoms, and its marks are the means around their 10% and 90% points. Its count includes its share of the bonds, so a formally empty shell has one too.", "What a shell has below the lowest energy that is counted, as in the 2s bands of N, O and F, is left out, so its count can be short.", "Energies are from the valence-band top, and states are counted down to −12 eV. A shell may have gaps between its marks, so its centre is a mean and needn't be a level. Weight in a distant band can pull a mark far out, and the centre too.", "The shares of the highest filled and the lowest empty state are means over any states that are degenerate with them. Those within 0.3 eV can differ, since a flatter band nearby can outweigh that state.", "The rest of the states lies in shells that aren't named, such as most elements' outer s, or in no orbital, as between the atoms. Most metals' empty p shells aren't projected on, so their neighbours' counts and shares take in part of that weight.", "The empty d shell of Sr is projected on for the shares, and not for the counts.", "The d shell of Sr is wide enough to take in part of the neighbours' states, so its weight in the filled states can be too high.", "These states are calculated without spin–orbit coupling, which would split Br 4p.", "The remaining notes are on the crystal's structure and ground state.", "The gap in r²SCAN is typically 20 to 30% too narrow, by our tests."], "values": {"filled_shells": {"N 2p": {"electrons_per_atom": 4.9, "centre_eV": -0.32, "lower_mark_eV": -0.8, "upper_mark_eV": 0.0}, "Br 4p": {"electrons_per_atom": 5.7, "centre_eV": -4.16, "lower_mark_eV": -4.8, "upper_mark_eV": -3.3}, "Cl 3p": {"electrons_per_atom": 5.8, "centre_eV": -4.88, "lower_mark_eV": -5.4, "upper_mark_eV": -4.3}}, "shares_within_0.3_eV_of_the_valence_band_top_percent": {"N 2p": 75, "Sr 4d": 20, "the rest": 4}, "shares_within_0.3_eV_of_the_conduction_band_bottom_percent": {"Sr 4d": 94, "N 2p": 1, "the rest": 4}, "shares_of_the_highest_filled_state_percent": {"N 2p": 77, "Sr 4d": 19, "Cl 3p": 1, "the rest": 3}, "shares_of_the_lowest_empty_state_percent": {"Sr 4d": 96, "the rest": 4}}, "structure": {"cell": {"a": 3.897, "c": 106.387}, "sites": [["Sr", "6c", 0, 0, 0.0534], ["Sr", "6c", 0, 0, 0.1446], ["Sr", "6c", 0, 0, 0.2547], ["Sr", "6c", 0, 0, 0.3459], ["Sr", "6c", 0, 0, 0.4528], ["N", "3a", 0, 0, 0], ["N", "6c", 0, 0, 0.2013], ["N", "6c", 0, 0, 0.3994], ["Br", "3b", 0, 0, 0.5], ["Cl", "6c", 0, 0, 0.099], ["Cl", "6c", 0, 0, 0.3003]], "relaxed_in": "r²SCAN", "starting_structure": "a guess, made by putting other elements into another crystal's structure, and relaxing or resizing it with learned potentials"}, "ground_state": {"method": "r²SCAN", "program": "our DFT code", "energy_above_hull_meV_per_atom": 0, "magnetic_order": "none"}, "run_times": {"this_property": ["Our DFT code, r²SCAN single point with density of states, 2 runs (20 atoms, 8×8×8 k-mesh, 17×17×17 k-mesh for the density of states): 2.5 to 3.2 min each on 16 vCPUs.", "Of these, the runs added for the analysis of the shells (methods run: r²SCAN) used 52 vCPU-minutes.", "Of these, the runs added for the analysis of the band edges (methods run: r²SCAN) used 39 vCPU-minutes.", "A calculation may also rest on runs that weren't added for it."]}}